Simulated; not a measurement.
{"material": "C2/c MgGeO₃(110) on I-42d AgAlS₂(101)", "family": "junctions of semiconductors and insulators", "design": {"substrate": "AgAlS2", "film": "MgGeO3", "fit": 1}, "method": "One abrupt interface between two stoichiometric slabs in vacuum, at 0 K, with the film strained to the substrate. Indices are on the axes of each space group's standard setting. Each crystal was relaxed beforehand in r²SCAN+rVV10 in VASP. The learned potential PET-MAD ranked its faces and endings, and with D3 chose the arrangement, and but for magnetic metals and some other magnets set the film's thinning and inner displacements and each slab's far face, which DFT holds as they are. r²SCAN+rVV10 in our DFT code (PAW, 480 eV, dipole correction) relaxed up to 6 Å on each side of the interface, and the same atoms of each slab alone, for up to three pairs of endings. The values are those of the pair with the highest work of separation less the cost of its two cuts, which is the potential's less what the bare slabs gain in DFT. Band edges are those of the unstrained bulk crystals in HSE06, plus any spin–orbit shift from r²SCAN in VASP, lined up by the atoms' potentials in each slab's middle, and followed to the interface along any field there.", "check_against_measurements": {"summary": "The valence offsets were compared with published measurements on 103 pairs, whatever face was measured, and the conduction offsets on 40, many of them derived from measured gaps. They were 0.91 and 0.93 eV off (root mean square). Half of the valence offsets were within 0.38 eV, but 19 missed by over 1 eV, and the worst by 3.9 eV. Sorted afterwards, those with a face that is said to be made neutral by a partly filled plane, or with a warning of a field, did no better than predicting no change, and those with a gap of over 6 eV were about 1.2 eV off. The work and the dipole are unchecked. About a fifth of the library was added after this comparison: most of its magnets, ordered alloys and semimetals, every crystal of over 24 atoms, and those with Pr, Nd or a noble gas.", "properties": {"valence offset": {"bar": "missed, with a mean error in a change of 0.92 eV, against a bar of 0.35 and 1.76 for predicting no change", "least_change_taken_as_resolved": "0.95 eV"}, "conduction offset": {"bar": "missed, with a mean error in a change of 0.70 eV, against a bar of 0.35 and 1.42 for predicting no change", "least_change_taken_as_resolved": "0.95 eV"}}}, "known_limit": "Our DFT code often warns that a k-mesh, which is shifted off Γ, lacks the crystal's symmetry. For 107 bulk crystals with that warning, the HSE06 gaps were within 0.1 eV of VASP's. Its effect on the slabs is untested.", "warnings": ["Nothing tests how far the two crystals would react in time, or whether this interface could be grown. Other faces, endings or oxygen contents can give very different values."], "substrate": {"formula": "AgAlS2", "space_group": "I-42d", "lattice_lengths_A": [5.707, 5.707, 10.278], "face": "(101)", "cells_in_the_ending": 1, "outer_planes_before_relaxing": "S, Al at 0.4 Å, S at 1.0 Å, Al at 1.7 Å", "on_the_relaxed_bare_face": "each element's outermost atom lies at a depth of 0.0 Å for S, 1.0 Å for Al and 2.8 Å for Ag", "hse06_gap_eV": 3.19, "r2scan_rvv10_gap_without_spin_orbit_coupling_eV": 2.51, "spin_orbit_coupling_included": true, "bare_ionisation_energy_eV": 6.98, "bare_electron_affinity_eV": 3.78}, "film": {"formula": "MgGeO3", "space_group": "C2/c", "lattice_lengths_A": [9.559, 8.865, 5.145], "face": "(110)", "cells_in_the_ending": 1, "outer_planes_before_relaxing": "O, MgO at 0.6 Å, GeO at 1.2 Å, MgO at 1.6 Å", "on_the_relaxed_bare_face": "each element's outermost atom lies at a depth of 0.0 Å for O, 0.6 Å for Mg and 1.0 Å for Ge", "note": "The lattice lengths are the unstrained crystal's, and the bare levels the strained film's.", "hse06_gap_eV": 4.59, "r2scan_rvv10_gap_without_spin_orbit_coupling_eV": 3.4, "spin_orbit_coupling_included": true, "bare_ionisation_energy_eV": 8.14, "bare_electron_affinity_eV": 3.55}, "fit": "2 cells of MgGeO₃(110) on 2 of AgAlS₂(101), with [1-10] along [11-1], in 67.1 Å² and 184 atoms; the film is strained by +1.4% and −0.4% in the plane and −0.1% along its normal", "values": {"valence_offset_eV": -2.91, "conduction_offset_eV": -1.51, "work_of_separation_J_per_m2": 0.9, "shortest_distance_across_A": 1.85, "interface_dipole_eV": -1.74, "alignment": "staggered (type II), with the lower conduction edge in MgGeO₃ and the higher valence edge in AgAlS₂"}, "standard_errors": {}, "definitions": {"valence_offset_eV": "The film's valence edge less the substrate's.", "conduction_offset_eV": "The film's conduction edge less the substrate's.", "work_of_separation_J_per_m2": "The energy to part the interface into two relaxed slabs, with the film still strained.", "shortest_distance_across_A": "The shortest distance between an atom of the substrate and one of the film.", "interface_dipole_eV": "How far joining raises the film's levels against the substrate's, from where a common vacuum level puts them."}, "search": ["the learned potential PET-MAD, with D3's dispersion, relaxed 32 placings of 2 pairs of endings, and has a work of separation of 0.92 J/m² for this one", "AgAlS₂ ends, before relaxing and in one cell of its face, in S, Al at 0.4 Å, S at 1.0 Å, Al at 1.7 Å", "MgGeO₃ ends, before relaxing and in one cell of its face, in O, MgO at 0.6 Å, GeO at 1.2 Å, MgO at 1.6 Å"], "other_endings": ["in the same DFT with AgAlS₂ ending in Ag, S at 0.6 Å, Ag at 1.2 Å, S at 2.1 Å, which ranks 0.31 J/m² behind: valence offset −1.72 eV, conduction offset −0.32 eV, dipole −0.21 eV and work of separation 0.59 J/m², with a bare ionisation energy of 6.63 eV for AgAlS₂ and O–Ag nearest across (its joined cell's furthest atom, of Ag, moved 1.37 Å; less sure, for a rearranged joined cell)"], "bonding": "shortest distance across 1.85 Å (O–Al, the film's atom first); contacts within 1.17 times their covalent radii and 0.7 Å of both atoms' shortest: O–Al 4.5 per nm² at 1.85–2.00 Å, Mg–S 4.5 per nm² at 2.43–2.85 Å", "structure": {"cell_A": [[-2.854, 5.878, 0.0], [-8.561, -5.878, 0.0], [0.0, 0.0, 53.76]], "symbols": "Ag S Ag S Al S Al S Ag S Ag S Al S Al S Ag S Ag S Al S Al S Ag S Ag S Al S Al S Ag S Ag S Al S Al S Ag S Ag S Al S Al S Ag S Ag S Al S Al S Ag S Ag S Al S Al S O Mg O Ge O Mg O O Ge O O Ge O O Mg O Ge O Mg O O Mg O Ge O Mg O O Ge O O Ge O O Mg O Ge O Mg O O Mg O Ge O Mg O O Ge O O Ge O O Mg O Ge O Mg O O Mg O Ge O Mg O O Ge O O Ge O O Mg O Ge O Mg O O Mg O Ge O Mg O O Ge O O Ge O O Mg O Ge O Mg O O Mg O Ge O Mg O O Ge O O Ge O O Mg O Ge O Mg O", "substrate_atoms": 64, "positions_from_the_learned_potential_A": [[-8.36, -4.72, 7.89], [-3.7, 2.58, 7.41], [-8.26, -1.99, 8.67], [-1.55, 0.29, 9.22], [-2.93, 2.11, 9.43], [-10.26, -1.99, 10.15], [-2.85, 5.72, 10.81], [-4.27, 1.53, 11.19], [-8.58, -2.42, 12.03], [-6.88, -0.62, 12.66], [-2.85, 1.2, 13.29], [-9.99, -2.74, 14.13], [-2.85, 4.83, 14.53], [-4.53, 0.77, 15.16], [-8.56, -3.3, 15.78], [-7.13, -1.6, 16.19], [-2.85, 0.34, 17.03], [-1.18, 2.15, 17.65], [-2.85, 3.97, 18.28], [-4.28, 0.03, 19.12], [-8.56, -4.16, 19.52], [-7.39, -2.34, 20.15], [-8.56, -0.52, 20.77], [-1.38, 1.11, 21.22], [-2.87, 3.0, 22.04], [-9.71, -1.02, 22.64], [-0.34, 0.59, 23.6], [-4.21, 3.49, 24.17], [-8.31, -1.49, 24.35], [-2.34, 0.88, 25.29], [-3.0, 3.14, 26.09], [-9.48, -1.84, 26.24], [-5.51, 1.15, 7.89], [-6.56, -3.3, 7.41], [-5.41, 3.89, 8.67], [-7.26, 0.29, 9.22], [-5.78, -3.77, 9.43], [-4.55, -1.99, 10.15], [-5.7, -0.16, 10.81], [-7.13, -4.34, 11.19], [-5.73, 3.45, 12.03], [-1.18, -0.62, 12.66], [-8.56, 1.2, 13.29], [-4.28, -2.74, 14.13], [-5.71, -1.05, 14.53], [-10.24, 0.77, 15.16], [-5.71, 2.58, 15.78], [-4.28, 4.28, 16.19], [-8.56, 0.34, 17.03], [-6.88, 2.15, 17.65], [-5.71, -1.91, 18.28], [-9.99, 0.03, 19.12], [-5.71, 1.72, 19.52], [-4.53, 3.54, 20.15], [-2.85, -0.52, 20.77], [-7.13, 1.18, 21.16], [-5.73, -2.81, 22.07], [-4.19, -0.83, 22.53], [-5.34, 1.41, 23.2], [-7.18, -3.44, 24.04], [-3.18, -1.08, 24.52], [-7.02, 0.29, 24.8], [-8.35, 1.89, 25.48], [-4.56, -2.02, 25.96], [-1.77, 0.38, 46.35], [-4.3, 4.47, 45.7], [-3.87, 2.47, 45.73], [-2.45, 1.55, 45.34], [-3.15, -1.95, 45.0], [-5.54, 2.03, 44.58], [-5.46, -0.17, 44.76], [-3.2, 4.7, 44.08], [-3.97, -0.84, 43.98], [-2.94, 0.65, 43.78], [-4.76, 2.6, 42.77], [-3.69, 4.04, 42.58], [-4.4, -1.49, 42.45], [-6.45, 0.43, 41.89], [-1.99, 1.17, 41.82], [-1.6, -0.85, 41.38], [-5.2, 1.6, 41.33], [-3.77, 0.79, 40.92], [-3.5, -1.19, 40.62], [-5.97, 2.65, 40.19], [-5.4, -1.56, 39.87], [-3.59, 5.23, 39.44], [-3.32, 3.24, 39.15], [-6.18, -0.52, 38.7], [-2.65, -1.0, 38.71], [-5.13, 2.86, 38.3], [-4.93, 0.67, 38.15], [-7.04, 2.64, 37.63], [-3.4, -0.01, 37.48], [-2.32, 1.43, 37.24], [-4.26, 3.42, 36.38], [-3.18, 4.85, 36.14], [-3.82, -0.73, 35.99], [-5.93, 1.23, 35.47], [-5.73, -0.96, 35.32], [-1.08, -0.04, 34.91], [-4.68, 2.43, 34.92], [-3.26, 1.6, 34.47], [-2.99, -0.38, 34.18], [-5.46, 3.46, 33.75], [-4.89, -0.75, 33.43], [-4.51, -2.78, 33.0], [-2.82, 4.03, 32.71], [-5.68, 0.3, 32.3], [-2.12, -0.19, 32.2], [-4.59, 3.65, 31.89], [-4.42, 1.42, 31.63], [-6.45, 3.4, 31.23], [-2.87, 0.77, 30.96], [-6.16, -0.66, 30.86], [-3.7, 4.21, 29.94], [-7.0, 2.72, 29.77], [-3.31, 0.14, 29.41], [-5.48, 2.07, 28.95], [-5.29, -0.11, 29.09], [-4.96, -2.03, 28.81], [-4.16, 3.19, 28.55], [-2.78, 2.33, 27.86], [-2.19, 0.22, 27.64], [-4.29, 4.2, 27.15], [-6.05, -2.56, 46.35], [-8.58, 1.53, 45.7], [-8.15, -0.47, 45.73], [-6.73, -1.39, 45.34], [-7.43, -4.89, 45.0], [-9.82, -0.91, 44.58], [-9.74, -3.11, 44.76], [-7.48, 1.76, 44.08], [-8.25, -3.78, 43.98], [-7.22, -2.29, 43.78], [-9.04, -0.34, 42.77], [-7.97, 1.1, 42.58], [-8.68, -4.43, 42.45], [-2.16, 3.37, 41.89], [-6.27, -1.77, 41.82], [-5.88, -3.79, 41.38], [-9.48, -1.34, 41.33], [-8.05, -2.15, 40.92], [-7.78, -4.13, 40.62], [-10.25, -0.29, 40.19], [-1.12, 1.38, 39.87], [-7.87, 2.29, 39.44], [-7.6, 0.3, 39.15], [-1.9, 2.42, 38.7], [-6.93, -3.93, 38.71], [-9.41, -0.08, 38.3], [-9.21, -2.27, 38.15], [-2.76, 5.58, 37.63], [-7.68, -2.95, 37.48], [-6.6, -1.51, 37.24], [-8.54, 0.48, 36.38], [-7.46, 1.92, 36.14], [-8.1, -3.67, 35.99], [-10.21, -1.71, 35.47], [-1.45, 1.98, 35.32], [-5.36, -2.98, 34.91], [-8.96, -0.51, 34.92], [-7.54, -1.34, 34.47], [-7.27, -3.32, 34.18], [-9.74, 0.52, 33.75], [-9.17, -3.69, 33.43], [-0.23, 0.16, 33.0], [-7.12, 1.11, 32.72], [-9.96, -2.67, 32.26], [-6.4, -3.12, 32.18], [-8.9, 0.71, 31.84], [-8.72, -1.49, 31.67], [-7.95, -5.36, 31.2], [-7.19, -2.14, 30.98], [-1.84, 2.25, 30.77], [-8.06, 1.26, 29.86], [-11.21, -0.16, 29.7], [-7.64, -2.78, 29.45], [-9.7, -0.8, 28.98], [-9.51, -3.08, 28.86], [-0.6, 0.85, 28.57], [-8.46, 0.34, 28.32], [-6.96, -0.42, 27.99], [-6.57, -2.37, 27.77], [-9.01, 1.56, 27.16]], "relaxed_positions_A": [[-8.36, -4.72, 7.89], [-3.7, 2.58, 7.41], [-8.26, -1.99, 8.67], [-1.55, 0.29, 9.22], [-2.93, 2.11, 9.43], [-10.26, -1.99, 10.15], [-2.85, 5.72, 10.81], [-4.27, 1.53, 11.19], [-8.58, -2.42, 12.03], [-6.88, -0.62, 12.66], [-2.85, 1.2, 13.29], [-9.99, -2.74, 14.13], [-2.85, 4.83, 14.53], [-4.53, 0.77, 15.16], [-8.56, -3.3, 15.78], [-7.13, -1.6, 16.19], [-2.85, 0.34, 17.03], [-1.18, 2.15, 17.65], [-2.85, 3.97, 18.28], [-4.28, 0.03, 19.12], [-8.56, -4.16, 19.52], [-7.39, -2.34, 20.15], [-8.56, -0.52, 20.77], [-1.37, 1.11, 21.24], [-2.86, 3.01, 22.0], [-9.69, -1.02, 22.67], [-0.25, 0.63, 23.53], [-4.2, 3.44, 24.18], [-8.26, -1.46, 24.36], [-2.25, 0.88, 25.27], [-2.97, 3.13, 26.07], [-9.44, -1.84, 26.27], [-5.51, 1.15, 7.89], [-6.56, -3.3, 7.41], [-5.41, 3.89, 8.67], [-7.26, 0.29, 9.22], [-5.78, -3.77, 9.43], [-4.55, -1.99, 10.15], [-5.7, -0.16, 10.81], [-7.13, -4.34, 11.19], [-5.73, 3.45, 12.03], [-1.18, -0.62, 12.66], [-8.56, 1.2, 13.29], [-4.28, -2.74, 14.13], [-5.71, -1.05, 14.53], [-10.24, 0.77, 15.16], [-5.71, 2.58, 15.78], [-4.28, 4.28, 16.19], [-8.56, 0.34, 17.03], [-6.88, 2.15, 17.65], [-5.71, -1.91, 18.28], [-9.99, 0.03, 19.12], [-5.71, 1.72, 19.52], [-4.53, 3.54, 20.15], [-2.85, -0.52, 20.77], [-7.12, 1.18, 21.18], [-5.71, -2.8, 22.04], [-4.18, -0.83, 22.55], [-5.34, 1.42, 23.14], [-7.12, -3.4, 24.06], [-3.13, -1.07, 24.5], [-6.97, 0.3, 24.86], [-8.31, 1.93, 25.49], [-4.47, -2.0, 26.02], [-1.79, 0.37, 46.34], [-4.32, 4.46, 45.69], [-3.9, 2.46, 45.72], [-2.47, 1.54, 45.32], [-3.17, -1.96, 44.99], [-5.56, 2.01, 44.57], [-5.49, -0.18, 44.75], [-3.22, 4.69, 44.07], [-4.0, -0.85, 43.97], [-2.96, 0.64, 43.77], [-4.78, 2.59, 42.76], [-3.71, 4.03, 42.57], [-4.42, -1.51, 42.44], [-6.47, 0.42, 41.88], [-2.02, 1.15, 41.81], [-1.63, -0.86, 41.37], [-5.22, 1.59, 41.32], [-3.79, 0.78, 40.91], [-3.52, -1.21, 40.61], [-6.0, 2.64, 40.18], [-5.43, -1.57, 39.86], [-3.62, 5.21, 39.43], [-3.35, 3.23, 39.14], [-6.2, -0.54, 38.69], [-2.67, -1.01, 38.7], [-5.16, 2.85, 38.29], [-4.95, 0.66, 38.14], [-7.07, 2.62, 37.62], [-3.42, -0.02, 37.47], [-2.35, 1.42, 37.23], [-4.28, 3.4, 36.37], [-3.21, 4.84, 36.13], [-3.84, -0.74, 35.97], [-5.96, 1.22, 35.46], [-5.75, -0.97, 35.31], [-1.1, -0.05, 34.9], [-4.71, 2.41, 34.91], [-3.28, 1.59, 34.46], [-3.01, -0.4, 34.17], [-5.48, 3.45, 33.74], [-4.91, -0.76, 33.42], [-4.53, -2.79, 32.99], [-2.84, 4.01, 32.72], [-5.71, 0.29, 32.29], [-2.15, -0.2, 32.2], [-4.61, 3.64, 31.86], [-4.44, 1.41, 31.64], [-6.47, 3.36, 31.22], [-2.9, 0.76, 30.96], [-6.17, -0.67, 30.85], [-3.72, 4.18, 29.94], [-7.02, 2.69, 29.75], [-3.32, 0.11, 29.41], [-5.5, 2.06, 28.94], [-5.3, -0.13, 29.04], [-5.02, -2.06, 28.83], [-4.18, 3.18, 28.53], [-2.81, 2.31, 27.85], [-2.18, 0.21, 27.61], [-4.26, 4.22, 27.15], [-6.07, -2.57, 46.34], [-8.6, 1.52, 45.69], [-8.18, -0.48, 45.72], [-6.75, -1.4, 45.32], [-7.45, -4.9, 44.99], [-9.84, -0.93, 44.57], [-9.77, -3.12, 44.75], [-7.5, 1.75, 44.07], [-8.28, -3.79, 43.97], [-7.24, -2.3, 43.77], [-9.06, -0.35, 42.76], [-7.99, 1.09, 42.57], [-8.7, -4.44, 42.44], [-2.19, 3.36, 41.88], [-6.3, -1.79, 41.81], [-5.91, -3.8, 41.37], [-9.5, -1.35, 41.32], [-8.07, -2.16, 40.91], [-7.81, -4.15, 40.61], [-10.28, -0.3, 40.18], [-1.14, 1.37, 39.86], [-7.9, 2.28, 39.43], [-7.63, 0.29, 39.14], [-1.92, 2.4, 38.69], [-6.96, -3.95, 38.7], [-9.44, -0.09, 38.29], [-9.23, -2.28, 38.14], [-2.79, 5.56, 37.62], [-7.7, -2.96, 37.47], [-6.63, -1.52, 37.23], [-8.56, 0.46, 36.37], [-7.49, 1.9, 36.13], [-8.12, -3.68, 35.97], [-10.24, -1.72, 35.46], [-1.47, 1.97, 35.31], [-5.38, -2.99, 34.9], [-8.99, -0.53, 34.91], [-7.56, -1.35, 34.46], [-7.29, -3.34, 34.17], [-9.76, 0.51, 33.74], [-9.19, -3.7, 33.42], [-0.25, 0.15, 32.99], [-7.14, 1.09, 32.73], [-9.98, -2.68, 32.24], [-6.43, -3.13, 32.19], [-8.92, 0.71, 31.81], [-8.74, -1.5, 31.68], [-7.97, -5.38, 31.21], [-7.21, -2.14, 30.97], [-1.86, 2.24, 30.77], [-8.09, 1.24, 29.86], [-11.24, -0.17, 29.7], [-7.68, -2.8, 29.45], [-9.73, -0.81, 28.99], [-9.54, -3.09, 28.83], [-0.62, 0.84, 28.59], [-8.49, 0.32, 28.29], [-6.98, -0.44, 28.0], [-6.62, -2.39, 27.76], [-9.01, 1.57, 27.17]], "largest_force_eV_per_A": 0.032}, "run_times": ["structure search with the learned potential PET-MAD and D3 (184 atoms): 356 s on 16 vCPUs (Intel Xeon).", "r²SCAN+rVV10 potentials and edges of a bulk crystal in our DFT code, 2 runs (8 to 20 atoms): 5 to 7 s each on 16 vCPUs (AMD EPYC).", "HSE06 band edges of a bulk crystal in our DFT code, 2 runs (8 to 20 atoms): 9 to 10 s each on 16 vCPUs (AMD EPYC).", "r²SCAN+rVV10 relaxation of a slab in our DFT code, 5 runs (64 to 184 atoms): 44 to 769 s each on 16 vCPUs (AMD EPYC, Intel Xeon).", "r²SCAN+rVV10 single point of a slab in our DFT code, 5 runs (64 to 184 atoms): 24 to 149 s each on 16 vCPUs (AMD EPYC, Intel Xeon)."]}